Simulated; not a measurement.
{"material": "P2₁2₁2 Pd₇Se₄(010) on P4₁2₁2 TeO₂(100)", "family": "metals on semiconductors and insulators", "design": {"substrate": "TeO2", "film": "Pd7Se4", "fit": 1}, "method": "One abrupt interface between two stoichiometric slabs in vacuum, at 0 K, with the film strained to the substrate. Indices are on the axes of each space group's standard setting. Each crystal was relaxed beforehand in r²SCAN+rVV10 in VASP. The learned potential PET-MAD ranked its faces and endings, and with D3 chose the arrangement, and but for magnetic metals and some other magnets set the film's thinning and inner displacements and each slab's far face, which DFT holds as they are. r²SCAN+rVV10 in our DFT code (PAW, 480 eV, dipole correction) relaxed up to 6 Å on each side of the interface, and the same atoms of each slab alone, for up to three pairs of endings. The values are those of the pair with the highest work of separation less the cost of its two cuts, which is the potential's. That pair's bare film is then compared, by its shape, with a table, made once beforehand, of the substrates that this library's calculations relaxed for the same cut of its face. Here the most like of them lies clearly above the lowest in a cell that tiles this one, of those with no more paired anions. So the film is also started from that lowest slab, strained to fit, and relaxed and run in the same way as the search's. It ends 0.27 J/m² lower, so the work of separation, the film's bare levels and the dipole are that film's. Band edges are those of the unstrained bulk crystals in HSE06, plus any spin–orbit shift, lined up by the atoms' potentials in each slab's middle, and followed to the interface along any field there. The spin–orbit shifts of TeO₂ are from r²SCAN in VASP.", "check_against_measurements": {"summary": "The barriers were compared with published measurements on 249 pairs, whatever face was measured and with a pair's two barriers related by its measured gap, and were 0.45 eV off for electrons and 0.53 for holes (root mean square), with the largest misses on wide gaps. Their differences between two substrates under one metal beat predicting none, though for electrons only narrowly without the gaps of over 5 eV, but those between two metals on one substrate didn't: they were 0.44 eV off against 0.38, though 70% of those measured at 0.2 eV or more had the right sign. The works were compared with those of 62 pairs, mostly from liquid drops on ceramics or glass and then raised by 28% (the median by which the solid metals' calculated surface energies exceed their liquids' measured surface tensions), and were 0.76 J/m² too high on average, most of all on nitrides, SiC and diamond, and their differences were worse than predicting none (1.04 against 0.54 J/m²). The dipole is unchecked. Where two metals' barriers were calculated to differ by 0.65 eV or more, the measured difference was typically a third of that, so a ranking of metals is the calculation's, and may not hold in real contacts. The 25 electron barriers that were calculated at 0.6 eV or less, with 1.5 eV or more for holes, were 0.5 eV too low on average. About a fifth of the library was added after this comparison: most of its magnets, ordered alloys and semimetals, every crystal of over 24 atoms, and those with Pr, Nd or a noble gas. Eleven electron barriers with those metals, seven of them Cr's, were then 0.77 eV off, or 0.43 without Cr on BN, which was 2.2 eV too low. Three more were stopped unfinished.", "properties": {"electron barrier": {"bar": "missed, with an error in a change of substrate of 0.63 eV, against a bar of 0.40 and 1.31 for predicting no change", "least_change_taken_as_resolved": "0.65 eV"}, "hole barrier": {"bar": "missed, with an error in a change of substrate of 0.80 eV, against a bar of 0.40 and 1.71 for predicting no change", "least_change_taken_as_resolved": "0.8 eV"}}, "failed": {"a barrier's change between two metals on one substrate": "an error of 0.44 eV, against a bar of 0.40 and 0.38 for predicting no change", "work of separation": "an error in a change of 1.04 J/m², against a bar of 0.45 and 0.54 for predicting no change"}}, "known_limit": "Against measurements of liquid metals on crystals with a gap, this method's works of separation did worse than predicting no change. They are those of ideal, clean faces, and can be many times the measured ones, above all on diamond, SiC and nitrides.", "warnings": ["Nothing tests how far the two crystals would react in time, or whether this interface could be grown. Other faces, endings or oxygen contents can give very different values."], "caution": "Some of these results are doubtful; see the notes after them.", "substrate": {"formula": "TeO2", "space_group": "P4_12_12", "lattice_lengths_A": [4.776, 4.776, 7.6], "face": "(100)", "cells_in_the_ending": 1, "outer_planes_before_relaxing": "Te, O at 0.5 Å, O₂ at 1.1 Å, O at 1.6 Å (the cut goes through a plane of Te₂, and leaves it partly filled, with Te)", "on_the_relaxed_bare_face": "each element's outermost atom lies at a depth of 0.0 Å for Te and 0.2 Å for O", "hse06_gap_eV": 4.12, "r2scan_rvv10_gap_without_spin_orbit_coupling_eV": 3.46, "spin_orbit_coupling_included": true, "bare_ionisation_energy_eV": 6.53, "bare_electron_affinity_eV": 2.41}, "film": {"formula": "Pd7Se4", "space_group": "P2_12_12", "lattice_lengths_A": [6.988, 10.298, 5.315], "face": "(010)", "cells_in_the_ending": 1, "outer_planes_before_relaxing": "Pd, Pd at 0.5 Å, PdSe₂ at 1.4 Å, Pd at 2.2 Å", "on_the_relaxed_bare_face": "each element's outermost atom lies at a depth of 0.0 Å for Se and 0.5 Å for Pd", "note": "The lattice lengths are the unstrained crystal's, and the bare levels the strained film's.", "bare_work_function_eV": 5.11}, "fit": "3 cells of Pd₇Se₄(010) on 3 of TeO₂(100), with [101] along [011], in 108.9 Å² and 243 atoms; the film is strained by +2.7% and −4.9% in the plane and +1.8% along its normal", "values": {"electron_barrier_eV": null, "hole_barrier_eV": null, "work_of_separation_J_per_m2": 0.34, "shortest_distance_across_A": 2.16, "interface_dipole_eV": null}, "standard_errors": {}, "definitions": {"electron_barrier_eV": "The substrate's conduction edge less the Fermi level.", "hole_barrier_eV": "The Fermi level less the substrate's valence edge.", "work_of_separation_J_per_m2": "The energy to part the interface into two relaxed slabs, with the film still strained.", "shortest_distance_across_A": "The shortest distance between an atom of the substrate and one of the film.", "interface_dipole_eV": "How far joining raises the film's levels against the substrate's, from where a common vacuum level puts them."}, "search": ["the learned potential PET-MAD, with D3's dispersion, relaxed 32 placings of 2 pairs of endings, and has a work of separation of 0.67 J/m² for this one, against its own bare slabs", "TeO₂ ends, before relaxing and in one cell of its face, in Te, O at 0.5 Å, O₂ at 1.1 Å, O at 1.6 Å (the cut goes through a plane of Te₂, and leaves it partly filled, with Te)", "Pd₇Se₄ ends, before relaxing and in one cell of its face, in Pd, Pd at 0.5 Å, PdSe₂ at 1.4 Å, Pd at 2.2 Å", "Pd₇Se₄ is chiral, and the search may have laid it in either hand"], "other_endings": null, "bonding": "shortest distance across 2.16 Å (Pd–O, the film's atom first); contacts within 1.17 times their covalent radii and 0.7 Å of both atoms' shortest: Pd–O 3.7 per nm² at 2.16–2.38 Å, Pd–Te 1.8 per nm² at 2.54–3.14 Å, Se–Te 0.9 per nm² at 2.92 Å", "structure": {"cell_A": [[4.776, 7.6, 0.0], [-9.552, 7.6, 0.0], [0.0, 0.0, 48.0]], "symbols": "Te O O O O Te Te O O O O Te Te O O O O Te Te O O O O Te Te O O O O Te Te O O O O Te Te O O O O Te Te O O O O Te Te O O O O Te Te O O O O Te Te O O O O Te Te O O O O Te Te O O O O Te Te O O O O Te Te O O O O Te Te O O O O Te Te O O O O Te Te O O O O Te Te O O O O Te Te O O O O Te Te O O O O Te Te O O O O Te Te O O O O Te Te O O O O Te Se Pd Pd Se Pd Pd Pd Se Se Pd Pd Se Pd Pd Se Pd Pd Pd Se Se Pd Pd Se Pd Pd Se Pd Pd Pd Se Se Pd Pd Se Pd Pd Se Pd Pd Pd Se Se Pd Pd Se Pd Pd Se Pd Pd Pd Se Se Pd Pd Se Pd Pd Se Pd Pd Pd Se Se Pd Pd Se Pd Pd Se Pd Pd Pd Se Se Pd Pd Se Pd Pd Se Pd Pd Pd Se Se Pd Pd Se Pd Pd Se Pd Pd Pd Se Se Pd Pd", "substrate_atoms": 144, "positions_from_the_learned_potential_A": [[-0.1, 7.51, 6.79], [-6.37, 6.4, 6.96], [-3.12, 11.74, 7.76], [-0.72, 9.11, 7.52], [-8.67, 6.99, 8.35], [-2.53, 13.15, 8.74], [-2.3, 9.63, 9.0], [-1.15, 11.01, 9.58], [-4.05, 12.85, 10.18], [-1.66, 8.18, 10.08], [-3.53, 10.01, 10.64], [-4.66, 11.42, 11.24], [-0.13, 7.61, 11.41], [-6.03, 6.19, 11.96], [-3.04, 11.89, 12.51], [-0.66, 9.01, 12.58], [-8.4, 7.11, 13.08], [-2.5, 13.3, 13.63], [-2.28, 9.5, 13.85], [-1.16, 10.91, 14.39], [-4.12, 12.81, 14.89], [-1.73, 8.09, 14.97], [-3.54, 9.99, 15.47], [-4.67, 11.4, 16.02], [-0.11, 7.6, 16.24], [-6.01, 6.19, 16.78], [-3.04, 11.89, 17.28], [-0.66, 9.01, 17.36], [-8.4, 7.11, 17.86], [-2.5, 13.3, 18.41], [-2.28, 9.5, 18.62], [-1.16, 10.91, 19.17], [-4.12, 12.81, 19.67], [-1.73, 8.09, 19.75], [-3.51, 9.99, 20.29], [-4.65, 11.41, 20.83], [-0.1, 7.62, 21.0], [-5.91, 6.21, 21.62], [-3.04, 11.98, 22.11], [-0.7, 9.05, 22.09], [-8.31, 7.24, 22.65], [-7.25, 5.79, 23.23], [-2.18, 9.36, 23.49], [-0.86, 10.81, 23.97], [-4.01, 12.92, 24.58], [-1.63, 7.99, 24.55], [-3.52, 10.09, 25.22], [-4.88, 11.44, 25.38], [-4.88, 7.51, 6.79], [3.18, 6.4, 6.96], [1.65, 4.14, 7.76], [-5.49, 9.11, 7.52], [0.88, 6.99, 8.35], [2.24, 5.55, 8.74], [-7.08, 9.63, 9.0], [-5.93, 11.01, 9.58], [0.72, 5.25, 10.18], [-6.43, 8.18, 10.08], [1.24, 2.41, 10.64], [0.12, 3.82, 11.24], [-4.91, 7.61, 11.41], [3.52, 6.19, 11.96], [1.73, 4.29, 12.51], [-5.43, 9.01, 12.58], [1.16, 7.11, 13.08], [2.28, 5.7, 13.63], [-7.05, 9.5, 13.85], [-5.93, 10.91, 14.39], [0.66, 5.21, 14.89], [-6.51, 8.09, 14.97], [1.23, 2.39, 15.47], [0.11, 3.8, 16.02], [-4.88, 7.6, 16.24], [3.54, 6.19, 16.78], [1.73, 4.29, 17.28], [-5.43, 9.01, 17.36], [1.16, 7.11, 17.86], [2.28, 5.7, 18.41], [-7.05, 9.5, 18.62], [-5.93, 10.91, 19.17], [0.66, 5.21, 19.67], [-6.51, 8.09, 19.75], [1.24, 2.39, 20.31], [0.09, 3.82, 20.82], [-4.86, 7.63, 20.96], [3.6, 6.13, 21.62], [1.65, 4.38, 22.14], [-5.46, 9.07, 22.05], [1.28, 7.3, 22.64], [2.24, 5.79, 23.25], [-7.02, 9.46, 23.36], [-5.8, 10.99, 23.7], [0.57, 5.45, 24.51], [-6.33, 8.24, 24.56], [1.46, 2.68, 25.13], [0.03, 3.9, 25.48], [4.68, 7.51, 6.79], [-1.59, 6.4, 6.96], [-3.12, 4.14, 7.76], [-0.72, 1.51, 7.52], [-3.89, 6.99, 8.35], [-2.53, 5.55, 8.74], [-2.3, 2.03, 9.0], [-1.15, 3.41, 9.58], [-4.05, 5.25, 10.18], [3.12, 8.18, 10.08], [1.24, 10.01, 10.64], [-4.66, 3.82, 11.24], [4.64, 7.61, 11.41], [-1.26, 6.19, 11.96], [-3.04, 4.29, 12.51], [-0.66, 1.41, 12.58], [-3.62, 7.11, 13.08], [-2.5, 5.7, 13.63], [-2.28, 1.9, 13.85], [-1.16, 3.31, 14.39], [-4.12, 5.21, 14.89], [3.04, 8.09, 14.97], [1.23, 9.99, 15.47], [-4.67, 3.8, 16.02], [4.67, 7.6, 16.24], [-1.23, 6.19, 16.78], [-3.04, 4.29, 17.28], [-0.66, 1.41, 17.36], [-3.62, 7.11, 17.86], [-2.5, 5.7, 18.41], [-2.28, 1.9, 18.62], [-1.16, 3.31, 19.17], [-4.12, 5.21, 19.67], [3.04, 8.09, 19.75], [1.27, 10.01, 20.31], [-4.65, 3.82, 20.84], [4.63, 7.61, 21.04], [-1.14, 6.19, 21.67], [-3.13, 4.42, 22.17], [-0.8, 1.36, 22.2], [-3.48, 7.33, 22.57], [-2.51, 5.85, 23.28], [-2.18, 1.87, 23.65], [-0.85, 3.3, 23.8], [-4.26, 5.62, 24.5], [3.25, 8.33, 24.93], [-3.01, 3.24, 25.35], [-4.72, 4.06, 25.46], [-7.92, 9.78, 41.21], [2.65, 4.4, 40.97], [-0.48, 3.08, 40.53], [3.66, 6.57, 40.69], [0.62, 5.5, 39.61], [-5.84, 10.31, 39.19], [-1.69, 4.41, 38.31], [-0.97, 1.87, 38.42], [1.93, 4.05, 38.17], [-8.26, 9.38, 37.37], [2.33, 6.1, 36.93], [-0.6, 4.83, 36.02], [-4.78, 12.7, 36.03], [1.54, 3.82, 35.49], [-5.74, 10.51, 35.43], [0.32, 1.43, 34.43], [3.65, 6.65, 33.97], [-6.89, 10.06, 33.11], [1.93, 4.96, 33.19], [-0.95, 2.84, 32.95], [-0.32, 5.09, 32.17], [-4.55, 10.87, 31.76], [-8.0, 9.7, 30.86], [2.64, 4.3, 30.84], [-0.6, 3.06, 30.21], [3.45, 6.56, 30.17], [1.08, 5.86, 29.21], [-5.93, 10.64, 28.55], [-1.54, 5.55, 28.95], [-0.43, 1.91, 27.96], [2.07, 4.68, 27.41], [-7.72, 9.06, 26.98], [2.76, 6.66, 26.26], [0.04, 7.25, 41.21], [1.06, 9.47, 40.97], [-2.07, 8.14, 40.53], [-2.71, 4.04, 40.69], [-0.97, 10.57, 39.61], [2.12, 7.78, 39.19], [-3.28, 9.47, 38.31], [-2.56, 6.94, 38.42], [0.34, 9.11, 38.17], [-0.3, 6.85, 37.37], [-4.04, 3.56, 36.93], [-2.19, 9.89, 36.02], [-1.59, 2.57, 36.03], [-0.05, 8.89, 35.49], [2.22, 7.98, 35.43], [-1.27, 6.5, 34.43], [-2.72, 4.12, 33.97], [1.07, 7.53, 33.11], [0.34, 10.02, 33.19], [-2.54, 7.91, 32.95], [-1.91, 10.16, 32.17], [3.45, 8.38, 31.73], [-0.09, 7.15, 30.86], [1.06, 9.31, 30.85], [-2.31, 8.12, 30.26], [-2.98, 3.94, 30.11], [-0.76, 10.51, 29.23], [2.25, 8.26, 28.57], [-3.18, 9.77, 28.13], [-2.62, 7.38, 27.64], [0.24, 9.13, 27.54], [-0.22, 6.85, 26.92], [-2.82, 3.41, 27.7], [-1.55, 12.31, 41.21], [-5.31, 6.93, 40.97], [-3.67, 13.21, 40.53], [-4.3, 9.1, 40.69], [-7.34, 8.03, 39.61], [-4.24, 5.24, 39.19], [-4.87, 14.54, 38.31], [-4.15, 12.01, 38.42], [-6.03, 6.58, 38.17], [-1.89, 11.91, 37.37], [-5.63, 8.63, 36.93], [-8.56, 7.36, 36.02], [-3.18, 7.63, 36.03], [-6.42, 6.36, 35.49], [-4.15, 5.45, 35.43], [-2.86, 11.57, 34.43], [-4.31, 9.18, 33.97], [-5.3, 5.0, 33.11], [-6.03, 7.49, 33.19], [-4.13, 12.97, 32.95], [-8.28, 7.63, 32.17], [-2.94, 5.79, 31.72], [-1.56, 12.19, 30.82], [-5.29, 6.83, 30.87], [-3.78, 13.16, 30.39], [-4.62, 9.1, 30.13], [-7.08, 8.08, 29.33], [-4.31, 5.74, 28.49], [-4.69, 14.73, 28.16], [-3.98, 12.2, 28.15], [-6.19, 7.0, 27.4], [-1.73, 12.09, 27.23], [-4.85, 8.59, 26.24]], "relaxed_positions_A": [[-0.1, 7.51, 6.79], [-6.37, 6.4, 6.96], [-3.12, 11.74, 7.76], [-0.72, 9.11, 7.52], [-8.67, 6.99, 8.35], [-2.53, 13.15, 8.74], [-2.3, 9.63, 9.0], [-1.15, 11.01, 9.58], [-4.05, 12.85, 10.18], [-1.66, 8.18, 10.08], [-3.53, 10.01, 10.64], [-4.66, 11.42, 11.24], [-0.13, 7.61, 11.41], [-6.03, 6.19, 11.96], [-3.04, 11.89, 12.51], [-0.66, 9.01, 12.58], [-8.4, 7.11, 13.08], [-2.5, 13.3, 13.63], [-2.28, 9.5, 13.85], [-1.16, 10.91, 14.39], [-4.12, 12.81, 14.89], [-1.73, 8.09, 14.97], [-3.54, 9.99, 15.47], [-4.67, 11.4, 16.02], [-0.11, 7.6, 16.24], [-6.01, 6.19, 16.78], [-3.04, 11.89, 17.28], [-0.66, 9.01, 17.36], [-8.4, 7.11, 17.86], [-2.5, 13.3, 18.41], [-2.28, 9.5, 18.62], [-1.16, 10.91, 19.17], [-4.12, 12.81, 19.67], [-1.73, 8.09, 19.75], [-3.52, 9.99, 20.27], [-4.64, 11.41, 20.82], [-0.09, 7.61, 21.0], [-5.92, 6.21, 21.62], [-3.04, 11.96, 22.08], [-0.68, 9.03, 22.09], [-8.33, 7.21, 22.62], [-7.27, 5.77, 23.22], [-2.19, 9.35, 23.45], [-0.91, 10.82, 23.94], [-4.06, 12.89, 24.51], [-1.66, 8.01, 24.54], [-3.53, 10.08, 25.15], [-4.88, 11.42, 25.35], [-4.88, 7.51, 6.79], [3.18, 6.4, 6.96], [1.65, 4.14, 7.76], [-5.49, 9.11, 7.52], [0.88, 6.99, 8.35], [2.24, 5.55, 8.74], [-7.08, 9.63, 9.0], [-5.93, 11.01, 9.58], [0.72, 5.25, 10.18], [-6.43, 8.18, 10.08], [1.24, 2.41, 10.64], [0.12, 3.82, 11.24], [-4.91, 7.61, 11.41], [3.52, 6.19, 11.96], [1.73, 4.29, 12.51], [-5.43, 9.01, 12.58], [1.16, 7.11, 13.08], [2.28, 5.7, 13.63], [-7.05, 9.5, 13.85], [-5.93, 10.91, 14.39], [0.66, 5.21, 14.89], [-6.51, 8.09, 14.97], [1.23, 2.39, 15.47], [0.11, 3.8, 16.02], [-4.88, 7.6, 16.24], [3.54, 6.19, 16.78], [1.73, 4.29, 17.28], [-5.43, 9.01, 17.36], [1.16, 7.11, 17.86], [2.28, 5.7, 18.41], [-7.05, 9.5, 18.62], [-5.93, 10.91, 19.17], [0.66, 5.21, 19.67], [-6.51, 8.09, 19.75], [1.23, 2.39, 20.29], [0.09, 3.81, 20.81], [-4.86, 7.62, 20.96], [3.59, 6.14, 21.6], [1.66, 4.36, 22.1], [-5.45, 9.06, 22.05], [1.27, 7.26, 22.62], [2.24, 5.77, 23.21], [-7.02, 9.43, 23.35], [-5.83, 10.97, 23.71], [0.6, 5.39, 24.48], [-6.34, 8.2, 24.52], [1.44, 2.6, 25.09], [0.06, 3.86, 25.47], [4.68, 7.51, 6.79], [-1.59, 6.4, 6.96], [-3.12, 4.14, 7.76], [-0.72, 1.51, 7.52], [-3.89, 6.99, 8.35], [-2.53, 5.55, 8.74], [-2.3, 2.03, 9.0], [-1.15, 3.41, 9.58], [-4.05, 5.25, 10.18], [3.12, 8.18, 10.08], [1.24, 10.01, 10.64], [-4.66, 3.82, 11.24], [4.64, 7.61, 11.41], [-1.26, 6.19, 11.96], [-3.04, 4.29, 12.51], [-0.66, 1.41, 12.58], [-3.62, 7.11, 13.08], [-2.5, 5.7, 13.63], [-2.28, 1.9, 13.85], [-1.16, 3.31, 14.39], [-4.12, 5.21, 14.89], [3.04, 8.09, 14.97], [1.23, 9.99, 15.47], [-4.67, 3.8, 16.02], [4.67, 7.6, 16.24], [-1.23, 6.19, 16.78], [-3.04, 4.29, 17.28], [-0.66, 1.41, 17.36], [-3.62, 7.11, 17.86], [-2.5, 5.7, 18.41], [-2.28, 1.9, 18.62], [-1.16, 3.31, 19.17], [-4.12, 5.21, 19.67], [3.04, 8.09, 19.75], [1.26, 10.01, 20.29], [-4.65, 3.82, 20.83], [4.63, 7.6, 21.03], [-1.15, 6.19, 21.65], [-3.11, 4.4, 22.15], [-0.79, 1.34, 22.19], [-3.49, 7.29, 22.56], [-2.52, 5.83, 23.25], [-2.17, 1.87, 23.62], [-0.87, 3.29, 23.81], [-4.24, 5.56, 24.48], [3.22, 8.29, 24.88], [-3.06, 3.16, 25.29], [-4.74, 4.01, 25.43], [-7.86, 9.85, 41.2], [2.7, 4.47, 40.96], [-0.43, 3.14, 40.52], [3.71, 6.64, 40.68], [0.67, 5.57, 39.6], [-5.78, 10.38, 39.18], [-1.64, 4.47, 38.3], [-0.91, 1.94, 38.41], [1.98, 4.11, 38.16], [-8.21, 9.45, 37.37], [2.38, 6.16, 36.92], [-0.55, 4.89, 36.01], [-4.73, 12.77, 36.02], [1.59, 3.89, 35.49], [-5.69, 10.58, 35.42], [0.38, 1.5, 34.42], [3.7, 6.72, 33.96], [-6.84, 10.13, 33.1], [1.98, 5.02, 33.18], [-0.9, 2.91, 32.95], [-0.27, 5.16, 32.16], [-4.48, 10.95, 31.75], [-7.92, 9.77, 30.85], [2.74, 4.35, 30.8], [-0.51, 3.15, 30.21], [3.51, 6.62, 30.17], [1.12, 5.83, 29.22], [-5.88, 10.62, 28.55], [-1.52, 5.59, 28.94], [-0.39, 1.93, 27.98], [2.12, 4.67, 27.37], [-7.65, 9.0, 26.95], [2.74, 6.69, 26.25], [0.1, 7.31, 41.2], [1.11, 9.53, 40.96], [-2.02, 8.21, 40.52], [-2.66, 4.1, 40.68], [-0.92, 10.63, 39.6], [2.18, 7.84, 39.18], [-3.23, 9.54, 38.3], [-2.51, 7.01, 38.41], [0.39, 9.18, 38.16], [-0.25, 6.91, 37.37], [-3.99, 3.63, 36.92], [-2.14, 9.96, 36.01], [-1.54, 2.63, 36.02], [-0.0, 8.96, 35.49], [2.27, 8.05, 35.42], [-1.22, 6.56, 34.42], [-2.67, 4.18, 33.96], [1.12, 7.6, 33.1], [0.39, 10.09, 33.18], [-2.49, 7.97, 32.95], [-1.86, 10.23, 32.16], [3.52, 8.45, 31.71], [-0.0, 7.19, 30.83], [1.14, 9.34, 30.79], [-2.24, 8.17, 30.26], [-2.88, 3.97, 30.16], [-0.71, 10.54, 29.27], [2.26, 8.22, 28.5], [-3.13, 9.84, 28.16], [-2.56, 7.44, 27.69], [0.25, 9.18, 27.54], [-0.1, 6.87, 26.94], [-2.75, 3.37, 27.77], [-1.5, 12.38, 41.2], [-5.26, 7.0, 40.96], [-3.62, 13.28, 40.52], [-4.25, 9.17, 40.68], [-7.28, 8.1, 39.6], [-4.19, 5.31, 39.18], [-4.82, 14.61, 38.3], [-4.1, 12.07, 38.41], [-5.98, 6.65, 38.16], [-1.84, 11.98, 37.37], [-5.58, 8.7, 36.92], [-8.51, 7.43, 36.01], [-3.13, 7.7, 36.02], [-6.37, 6.42, 35.49], [-4.1, 5.51, 35.42], [-2.81, 11.63, 34.42], [-4.26, 9.25, 33.96], [-5.25, 5.06, 33.1], [-5.98, 7.56, 33.18], [-4.08, 13.04, 32.95], [-8.23, 7.69, 32.16], [-2.88, 5.85, 31.73], [-1.52, 12.27, 30.8], [-5.2, 6.87, 30.81], [-3.75, 13.24, 30.37], [-4.53, 9.16, 30.16], [-7.05, 8.08, 29.36], [-4.24, 5.75, 28.49], [-4.65, 14.76, 28.13], [-3.95, 12.26, 28.1], [-6.13, 7.03, 27.43], [-1.66, 12.14, 27.25], [-4.75, 8.57, 26.26]], "largest_force_eV_per_A": 0.043}, "notes_on_the_results": {"warnings": ["TeO₂'s bare levels, and so the dipole, are those of its partly filled plane, and may be far from a real surface's. So may the line-up, where the crystals hardly bond.", "The joined cell has rearranged, moving an atom of Pd in Pd₇Se₄ by 1.8 Å, and another search could end elsewhere.", "Alone, the slab of Pd₇Se₄ has rearranged, moving an atom of Pd by 2.8 Å. Its bare levels are that slab's, and the work is measured against it.", "The joined cell is the search's own, and wasn't started again from the lower bare film, so it may not be the lowest. A lower one would have a higher work, and could have another line-up and dipole.", "The comparison with measurements had each search's own bare slabs and joined cell, so it doesn't test a work that is found this way."], "why_null": "Values of electron_barrier_eV, hole_barrier_eV, interface_dipole_eV and other_endings that aren't known to be sound are left out."}, "run_times": ["structure search with the learned potential PET-MAD and D3 (243 atoms): 838 s on 16 vCPUs (AMD EPYC).", "r²SCAN+rVV10 potentials and edges of a bulk crystal in our DFT code (12 atoms): 5 s on 16 vCPUs (AMD EPYC).", "HSE06 band edges of a bulk crystal in our DFT code (12 atoms): 10 s on 16 vCPUs (AMD EPYC).", "r²SCAN+rVV10 relaxation of a slab in our DFT code, 5 runs (99 to 243 atoms): 125 to 2,159 s each on 16 vCPUs (AMD EPYC, Intel Xeon).", "r²SCAN+rVV10 single point of a slab in our DFT code, 2 runs (243 atoms): 684 to 744 s each on 60 vCPUs (AMD EPYC).", "r²SCAN+rVV10 single point of a slab in our DFT code, 3 runs (99 to 144 atoms): 209 to 296 s each on 16 vCPUs (AMD EPYC, Intel Xeon).", "r²SCAN+rVV10 relaxation of the film that starts from the table's slab in our DFT code (99 atoms): 1,344 s on 16 vCPUs (Intel Xeon).", "r²SCAN+rVV10 single point of the film that starts from the table's slab in our DFT code (99 atoms): 722 s on 16 vCPUs (Intel Xeon).", "HSE06 band edges of TeO₂, at listed points and over the zone, in our DFT code (12 atoms): 17 s on 16 vCPUs (AMD EPYC)."]}